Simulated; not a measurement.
{"formula": "Y2Au6In", "space_group": "P-3m1", "property": "Bader charges", "method": {"name": "r²SCAN, with Bader's analysis of the density", "program": "our DFT code", "known_error": "In our tests on over 100 crystals, our DFT code's and VASP's mean charges of an element differed by 0.01 e in the median, and by about 0.3 e at most, in perchlorates, where our DFT code's match a calculation with all the electrons."}, "notes": ["A Bader charge is not an oxidation state: in a salt it's usually smaller, and in an alloy it also counts how the atoms share the space.", "Our own script averages the atoms' charges, and gives any maximum of the density on a bond between two like atoms of a non-metal or metalloid to those atoms.", "Electrons between the atoms, as in an electride, count as an atom's unless the density has a maximum there.", "The values leave out spin–orbit coupling."], "values": {"mean_charges_e": {"Y": 1.89, "Au": -0.74, "In": 0.68}, "mean_basin_volumes_Å3": {"Y": 15.7, "Au": 23.7, "In": 17.0}}, "structure": {"cell": {"a": 6.4, "c": 5.366}, "sites": [["Y", "2d", "1/3", "2/3", 0.1694], ["Au", "6i", 0.188, 0.812, 0.6782], ["In", "1a", 0, 0, 0]], "relaxed_in": "r²SCAN", "starting_structure": "a guess, made by putting other elements into a known structure and scaling its cell"}, "ground_state": {"method": "r²SCAN", "program": "our DFT code", "energy_above_hull_meV_per_atom": 89, "magnetic_order": "none"}, "run_times": {"this_property": ["Our DFT code, r²SCAN single point with Bader charges (9 atoms, 576 k-points): 30 s on 4 vCPUs (AMD EPYC)."]}}